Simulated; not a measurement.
{"material": "amorphous Al₃₆Si₃₆Mg₂₈ oxide", "family": "silicate, aluminate and oxynitride glasses", "design": {"Al": 36, "Mg": 28, "Sr": 0, "La": 0, "Y": 0, "Sc": 0, "Ta": 0, "Ti": 0, "nitrogen": 0}, "nominal_atomic_percent": {"Al": 14.17, "Si": 14.17, "Mg": 11.02, "O": 60.63}, "method": "One small cell of this glass, which a learned potential quenched from the melt. r²SCAN in the DFT code relaxed the atoms without spin, in a cell whose volume the potential had set, and HSE06 was run on the result. A gap lies between a cell's highest filled and lowest empty levels at Γ, so tail and defect states count. The formation energy is from the elements' crystals and O₂ and N₂ molecules, with no correction. The quench is many orders of magnitude faster than any real melt's, and the glass has no hydrogen or pores, so a deposited film may be denser or lighter. This composition may crystallise or unmix when it is really melted.", "check_against_measurements": "None of these values has been checked against measurements.", "atoms_in_the_cell": {"Al": 12, "Mg": 9, "O": 51, "Si": 12}, "shows_crystalline_order": false, "formation_energy_ev_per_atom": -2.991, "r2scan_gap_ev": 3.833, "hse06_gap_ev": 4.922, "relaxation": {"converged": true, "steps": 4, "energy_change_ev": -0.076, "largest_force_left_ev_per_angstrom": 0.059}, "structure_from_the_learned_potential": {"cubic_cell_side_angstrom": 10.213, "positions_angstrom": {"Al": [[2.55, 9.005, 0.307], [9.817, 6.886, 3.652], [8.271, 2.232, 7.202], [0.482, 0.238, 6.786], [5.172, 2.879, 7.995], [2.371, 3.865, 3.314], [1.383, 6.111, 0.926], [1.461, 5.22, 8.096], [7.105, 6.655, 5.21], [5.388, 9.015, 5.915], [5.338, 1.788, 5.508], [6.525, 4.906, 0.899]], "Mg": [[7.762, 9.232, 7.416], [4.846, 9.755, 2.866], [2.436, 8.282, 6.885], [4.123, 6.303, 1.721], [6.918, 2.388, 2.766], [8.711, 6.255, 9.311], [2.787, 3.575, 0.357], [0.271, 1.333, 9.602], [3.915, 5.91, 6.168]], "O": [[10.147, 8.585, 4.012], [6.204, 0.707, 2.054], [5.525, 4.825, 2.458], [4.888, 5.326, 0.098], [5.716, 9.656, 7.582], [7.422, 3.373, 1.073], [9.295, 3.319, 6.045], [5.01, 4.695, 7.655], [7.847, 8.894, 1.755], [0.638, 8.867, 7.668], [2.59, 4.926, 1.922], [2.666, 7.418, 0.992], [6.543, 2.267, 6.764], [1.452, 1.337, 7.809], [8.775, 2.693, 8.875], [10.186, 1.011, 5.049], [8.632, 8.316, 8.901], [3.553, 2.69, 8.927], [5.533, 7.815, 2.516], [1.905, 3.799, 7.127], [3.982, 2.124, 6.636], [7.078, 5.162, 9.233], [6.988, 8.265, 5.845], [1.71, 9.721, 5.581], [1.591, 4.872, 9.802], [0.908, 3.311, 4.041], [6.138, 2.341, 9.332], [3.557, 4.568, 4.436], [0.831, 9.566, 10.085], [5.659, 5.707, 4.942], [0.334, 7.009, 9.804], [3.278, 10.154, 1.491], [3.137, 2.358, 2.686], [7.822, 5.554, 6.323], [8.963, 0.596, 7.241], [8.55, 2.479, 3.639], [1.267, 0.397, 2.924], [9.922, 5.363, 7.739], [0.22, 6.264, 2.205], [7.927, 6.969, 3.628], [3.539, 9.053, 9.036], [4.096, 7.911, 5.901], [10.043, 5.805, 5.032], [5.485, 7.256, 8.573], [7.419, 6.387, 1.163], [1.562, 1.933, 0.707], [2.441, 6.424, 7.361], [6.009, 9.37, 10.124], [5.666, 2.977, 4.249], [5.23, 0.184, 4.806], [8.104, 0.897, 0.278]], "Si": [[7.591, 2.404, 9.977], [7.035, 10.06, 0.97], [9.338, 5.075, 6.261], [9.811, 2.581, 4.542], [5.137, 4.508, 3.999], [5.572, 5.655, 8.844], [5.133, 8.837, 8.868], [0.033, 8.449, 9.139], [2.292, 1.195, 1.947], [0.76, 9.913, 4.263], [7.13, 7.514, 2.267], [2.632, 2.467, 7.589]]}}, "structure_relaxed_by_dft": {"cubic_cell_side_angstrom": 10.213, "positions_angstrom": {"Al": [[2.554, 8.993, 0.315], [9.821, 6.879, 3.63], [8.29, 2.247, 7.2], [0.494, 0.243, 6.778], [5.159, 2.89, 8.004], [2.384, 3.843, 3.325], [1.377, 6.108, 0.903], [1.463, 5.238, 8.091], [7.101, 6.657, 5.207], [5.375, 9.006, 5.926], [5.345, 1.793, 5.519], [6.532, 4.92, 0.906]], "Mg": [[7.777, 9.227, 7.404], [4.836, 9.76, 2.889], [2.4, 8.252, 6.82], [4.113, 6.285, 1.73], [6.913, 2.388, 2.764], [8.731, 6.268, 9.276], [2.779, 3.585, 0.359], [0.301, 1.305, 9.617], [3.918, 5.922, 6.177]], "O": [[10.165, 8.567, 4.029], [6.184, 0.704, 2.055], [5.538, 4.828, 2.481], [4.898, 5.303, 0.105], [5.726, 9.646, 7.593], [7.414, 3.37, 1.067], [9.3, 3.324, 6.036], [5.014, 4.703, 7.674], [7.851, 8.901, 1.777], [0.628, 8.856, 7.627], [2.575, 4.898, 1.925], [2.669, 7.404, 0.997], [6.554, 2.273, 6.769], [1.459, 1.339, 7.813], [8.756, 2.696, 8.887], [10.148, 0.998, 5.056], [8.644, 8.323, 8.889], [3.54, 2.708, 8.931], [5.533, 7.833, 2.554], [1.904, 3.807, 7.119], [3.989, 2.153, 6.637], [7.093, 5.18, 9.249], [6.974, 8.261, 5.85], [1.722, 9.746, 5.559], [1.597, 4.865, 9.788], [0.913, 3.288, 4.039], [6.123, 2.329, 9.333], [3.562, 4.572, 4.44], [0.844, 9.557, 10.06], [5.649, 5.719, 4.955], [0.368, 7.011, 9.744], [3.264, 10.138, 1.525], [3.147, 2.324, 2.717], [7.844, 5.562, 6.3], [8.976, 0.607, 7.264], [8.55, 2.486, 3.627], [1.225, 0.412, 2.919], [9.924, 5.358, 7.725], [0.196, 6.293, 2.163], [7.931, 6.963, 3.633], [3.55, 9.051, 9.055], [4.072, 7.923, 5.858], [10.095, 5.808, 5.018], [5.469, 7.246, 8.565], [7.4, 6.413, 1.164], [1.565, 1.938, 0.728], [2.441, 6.427, 7.343], [6.011, 9.333, 10.15], [5.674, 2.982, 4.257], [5.227, 0.188, 4.828], [8.079, 0.893, 0.277]], "Si": [[7.57, 2.399, 9.974], [7.029, 10.052, 0.987], [9.36, 5.087, 6.239], [9.807, 2.574, 4.535], [5.14, 4.512, 4.018], [5.584, 5.654, 8.86], [5.137, 8.832, 8.877], [0.044, 8.448, 9.109], [2.287, 1.188, 1.965], [0.741, 9.917, 4.265], [7.121, 7.526, 2.282], [2.626, 2.485, 7.592]]}}, "run_times": ["a learned potential's quench at 7 K/ps in LAMMPS, 4 melts to a run, 4 runs (396 to 404 atoms): 3,325 to 3,440 s each on 4 vCPUs (AMD EPYC, Intel Xeon).", "a learned potential's quench of 6 small cells in LAMMPS (81 atoms): 162 s on 4 vCPUs (AMD EPYC).", "r²SCAN relaxation, 6 runs (76 to 84 atoms): 11 to 48 s each on 16 vCPUs (AMD EPYC, Intel Xeon).", "r²SCAN single point, 6 runs (76 to 84 atoms): 5 to 7 s each on 16 vCPUs (AMD EPYC, Intel Xeon).", "HSE06 single point, 6 runs (76 to 84 atoms): 14 to 32 s each on 16 vCPUs (AMD EPYC, Intel Xeon)."]}